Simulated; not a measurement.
{"formula": "Ba3SrAg4", "space_group": "Pmm2", "property": "plasma frequency and Fermi velocity", "method": {"name": "r²SCAN", "program": "The DFT code and BoltzTraP2 26.3.1", "known_error": "In our tests on 28 metals, its plasma frequencies missed the measured ones by 13% in the median and were mostly too high, most of all in the magnets Fe and FeSn, at 1.7 and 2.6 times the measured."}, "notes": ["BoltzTraP2 interpolated the bands from 900 irreducible k-points. The sums over the Fermi surface are at 300 K, without spin–orbit coupling. The plasma frequency is Drude's, unscreened. All electrons are taken to have one mean free path λ, which isn't calculated. Correlations that make electrons heavier are left out."], "values": {"plasma_frequency_eV": 3.35, "rms_fermi_velocity_1e5_m_per_s": 4.62, "resistivity_times_mean_free_path_1e-16_ohm_m2": 22.1, "lowest_plasma_frequency_eV": 2.52, "highest_plasma_frequency_eV": 3.92, "resistivity_times_mean_free_path_along_best_axis_1e-16_ohm_m2": 17.0, "resistivity_times_mean_free_path_along_worst_axis_1e-16_ohm_m2": 36.2}, "structure": {"cell": {"a": 4.621, "b": 4.9, "c": 12.477}, "sites": [["Ba", "1a", 0, 0, 0], ["Ba", "1b", 0, 0.5, 0.2822], ["Ba", "1c", 0.5, 0, 0.5138], ["Sr", "1d", 0.5, 0.5, 0.7835], ["Ag", "1a", 0, 0, 0.7184], ["Ag", "1b", 0, 0.5, 0.59], ["Ag", "1c", 0.5, 0, 0.2085], ["Ag", "1d", 0.5, 0.5, 0.074]], "relaxed_in": "r²SCAN", "starting_structure": "a guess, made by putting other elements into another crystal's structure, and relaxing or resizing it with learned potentials"}, "ground_state": {"method": "r²SCAN", "program": "dft", "energy_above_hull_meV_per_atom": 8, "magnetic_order": "none"}, "notes_on_the_results": {"notes": ["The plasma frequency is 3.92 eV along b, 3.44 along a and 2.52 along c, with a root mean square of 3.35. On their own k-mesh, these sums have 0.71 states per eV and atom at the Fermi level.", "The resistivity times λ is 17.0 × 10⁻¹⁶ Ω m² along b, 20.3 along a and 36.2 along c, with a harmonic mean of 22.1."]}, "run_times": {"this_property": ["r²SCAN single point with band energies (8 atoms, 168 k-points, bands at 64 k-points): 35 s on 4 vCPUs (AMD EPYC).", "r²SCAN single point with band energies, 6 runs (8 atoms, 168 k-points): from 16 s (bands at 140 k-points) to 50 s (bands at 900 k-points) on 16 vCPUs (AMD EPYC), summing to 2.8 min.", "BoltzTraP2, band interpolation and Boltzmann transport, 4 runs (8 atoms): from 3 s (5 bands, 140 irreducible k-points) to 7 s (6 bands, 900 irreducible k-points) on 4 vCPUs (AMD EPYC), summing to 17 s.", "Together these used 49 vCPU-minutes."]}}